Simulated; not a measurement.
{"formula": "CaNb2N4", "space_group": "Cmcm", "property": "band gap", "method": {"name": "HSE06, without phonons or spin–orbit coupling, but for the values that name the coupling", "program": "dft", "known_error": "In our tests on 150 semiconductors to which it gave 1 to 4 eV, HSE06 missed the measured gap by 0.3 eV on average, and was up to about 1 eV too narrow in ionic ones."}, "notes": ["Coordinates of k are in the reciprocal axes of the conventional cell."], "structure": {"cell": {"a": 3.093, "b": 10.309, "c": 10.482}, "sites": [["Ca", "4c", 0, 0.1109, 0.25], ["Nb", "8f", 0, 0.3662, 0.0769], ["N", "4a", 0, 0, 0], ["N", "4c", 0, 0.4392, 0.25], ["N", "8f", 0, 0.257, 0.61]], "relaxed_in": "r²SCAN", "starting_structure": "a guess, made by putting other elements into another crystal's structure, and relaxing or resizing it with learned potentials"}, "values": {"band_gap_eV": 1.02, "gap_type": "indirect", "valence_top_at": "Γ", "conduction_bottom_at": "zone-boundary point k = (0, 1, 0)", "least_direct_gap_eV": 1.55, "least_direct_gap_at": "Γ", "band_gap_with_spin_orbit_eV": 1.02}, "ground_state": {"method": "r²SCAN", "program": "dft", "energy_above_hull_meV_per_atom": 0, "band_gap_eV": 0.53, "magnetic_order": "none"}, "notes_on_the_results": {"notes": ["Spin–orbit coupling doesn't change the gap in r²SCAN on this structure, and so is taken not to change HSE06's."]}, "run_times": {"this_property": ["HSE06 single point with band energies (14 atoms, 96 k-points, bands at 2 k-points): 32 s on 16 vCPUs (AMD EPYC).", "HSE06 single point (14 atoms, 96 k-points): 23 s on 16 vCPUs (AMD EPYC).", "r²SCAN+SOC single point with band energies (14 atoms, 96 k-points, with a search for the band edges over many further k-points): 16 s on 16 vCPUs (AMD EPYC).", "Together these used 19 vCPU-minutes.", "Of these, the runs added for a study of the band edges with spin–orbit coupling (methods run: r²SCAN+SOC) used 4.3 vCPU-minutes.", "A calculation may also rest on runs that weren't added for it."]}}